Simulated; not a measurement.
{"formula": "Rb2HAsO4·6H2O", "space_group": "Cc", "property": "a calculation that gave no result", "of": {"calculation": "Bader's analysis"}, "method": {"name": "Bader's analysis, for the crystal as relaxed in r²SCAN", "program": "dft"}, "notes": ["The remaining notes are on the crystal's structure and ground state.", "The gap in r²SCAN is typically 20 to 30% too narrow, by our tests."], "structure": {"cell": {"a": 9.275, "b": 9.591, "c": 12.953, "beta": 93.89}, "sites": [["Rb", "4a", 0, 0.1207, 0], ["Rb", "4a", 0.1228, 0.2506, 0.7121], ["H", "4a", 0.0201, 0.0554, 0.2706], ["H", "4a", 0.1006, 0.2302, 0.4514], ["H", "4a", 0.157, 0.4767, 0.4509], ["H", "4a", 0.2029, 0.4685, 0.065], ["H", "4a", 0.2339, 0.1383, 0.4717], ["H", "4a", 0.274, 0.3098, 0.9438], ["H", "4a", 0.2808, 0.1346, 0.1567], ["H", "4a", 0.3068, 0.141, 0.3237], ["H", "4a", 0.335, 0.133, 0.0448], ["H", "4a", 0.3734, 0.1937, 0.8955], ["H", "4a", 0.3671, 0.4799, 0.256], ["H", "4a", 0.3993, 0.0659, 0.6388], ["H", "4a", 0.4302, 0.0414, 0.3695], ["As", "4a", 0.0857, 0.3421, 0.2422], ["O", "4a", 0.0362, 0.3767, 0.3627], ["O", "4a", 0.1425, 0.1614, 0.5003], ["O", "4a", 0.1499, 0.179, 0.234], ["O", "4a", 0.1919, 0.4648, 0.1969], ["O", "4a", 0.2299, 0.4702, -0.0074], ["O", "4a", 0.2792, 0.2108, 0.9239], ["O", "4a", 0.3592, 0.0994, 0.1155], ["O", "4a", 0.3861, 0.1331, 0.3774], ["O", "4a", 0.4262, 0.1631, 0.6606], ["O", "4a", 0.4639, 0.4749, 0.2913]], "relaxed_in": "r²SCAN", "starting_structure": "a guess, made by putting other elements into another crystal's structure, and relaxing or resizing it with learned potentials"}, "ground_state": {"method": "r²SCAN", "program": "dft", "energy_above_hull_meV_per_atom": 0, "magnetic_order": "none"}, "notes_on_the_results": {"notes": ["The DFT code has no result, since this run didn't finish."]}, "run_times": {"this_calculation": ["r²SCAN single point with Bader charges, stopped by an error, 3 runs (52 atoms, 72 k-points): 4.9 to 8.8 min each on 16 vCPUs (Intel Xeon), summing to 19 min."]}}